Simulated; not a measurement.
{"property": "binding of a point defect to a dislocation", "host": "Ag", "host_structure": "fcc", "dislocation": "1/2⟨110⟩ edge dislocation", "burgers_vector": "1/2⟨110⟩, 2.87 Å long", "line": "⟨112⟩", "glide_plane": "{111}", "defect": "Ti in place of Ag", "series": ["Substitutes for Ag, and its vacancy, at the 1/2⟨110⟩ edge dislocation in Ag, by defect", "Ti in place of Ag at the dislocations of Ag, by dislocation", "Substitutional Ti at the 1/2⟨110⟩ edge dislocation in fcc elements, by host"], "definition": "The defect's energy in the perfect crystal less that at its best place found at the core, each over the same cell without it, so that a positive value means attraction. The defect is defined by the atoms added and removed, and may take any shape.", "cell": "A periodic cell of 744 atoms, 9.9 Å long along the line, has two straight dislocations of opposite sign. Each lies 25 Å from the nearest other, and the cell was strained to cancel its mean normal stresses across the line, which leaves shear stresses of up to 0.5 GPa. Like dislocations repeat every 45 Å on a glide plane, which makes a split or spread core narrower than a lone one. One dislocation takes the defect.", "method": "Plane-wave PAW DFT in our DFT code, at 0 K, with no vibrations or spin–orbit coupling. Every run has a cutoff of 330 eV (the middle of its fade, and below the program's default for many elements), with our DFT code's larger frozen core for Ag, and Gaussian smearing of 0.25 eV. PBEsol relaxed the structures, at its own lattice. The values in r²SCAN and RPBE are single points on those, scaled to each one's own volume. Each supercell's energy follows our DFT code's search for lower electronic states, magnetic ones included. The reference is a perfect supercell of 288 atoms with the same length along the line. Forces are under 0.02 eV/Å, with the atoms over 11 Å across the line from the defect held, on a 1×1×2 k-mesh that is shifted by a quarter step. Half-shifted meshes of 2×2×6 and 3×3×6 in the two cells, run from the same moments with no new search, change PBEsol's binding by -0.05 eV, which is added to each method's value. They also decide between places within 0.08 eV.", "search": "At the core the learned potential PET-MAD made 39 relaxations, from unlike sites and from random leaps. DFT relaxed 6 structures: the lowest of those and some sites picked for their strain or bonding. The perfect crystal was searched likewise, with 1 in DFT.", "known_errors": "This kind of calculation narrowly missed its check against measurements. r²SCAN gave 9 of 13 bindings within a factor of 1.5 (median error 18%), while H in Al, N in Fe, O in Ta and Ag in Al were 36 to 70% too weak. Differences between like cases had 13 of 16 signs right, but a median error of 53%, where 50% was allowed. That covers only the hosts Al, Fe, Ni, Cu, Ag, Ta and W. In a test with embedded-atom potentials, this cell bound a vacancy 16% more strongly in Al and 26% more strongly in Cu than a cell over twice as wide. In 5 DFT repeats, a line at least half as long again changed the binding by 0.015 eV (3%) on average. In 11 random cases, a search twice as wide and from another seed changed none by over 0.03 eV (3%). On nine bindings in Al, Cu, Mo and W, eight of them in smaller cells, r²SCAN in VASP differed by 0.012 eV (2%) on average, and by at most 0.035 eV (9%). On 27 in Al, Nb and Ta it differed by 0.029 eV (4%) on average, and most for Fe, whose moments differed too: by 0.12 eV (14%) in Ta, and by 0.23 eV in Nb, where our DFT code found no binding. In 58 tests of r²SCAN, PBEsol and RPBE on small cells, these settings gave forces within 0.5% of those at 600 eV with the default cores.", "doubts": ["Some of these results are doubtful; see the notes after them."], "binding_energy_eV": {"PBEsol": 0.0, "r²SCAN": -0.02, "RPBE": -0.01}, "agreement": "At least one is within 0.03 eV of zero, so the sign is unsure. They span 0.02 eV, or 200% of their mean size.", "by_place": {"about": "PBEsol's binding at each unlike place that it relaxed, on the relaxations' mesh, plus the finer meshes' change of the best place's binding. So the other rows can be 0.1 eV off.", "columns": ["x from the core's middle (Å)", "y", "the clean site's volume (% over the crystal's)", "nearest atoms", "binding (eV)"], "rows": [[-2.8, -5.6, -1.3, "12 Ag at 2.78–2.89 Å", 0.0], [18.1, -0.4, 0.0, "12 Ag at 2.84–2.86 Å", -0.01, "between the dislocations"], [-5.5, -3.2, -2.1, "12 Ag at 2.77–2.87 Å", -0.01], [-6.1, 1.5, 5.7, "13 Ag at 2.76–3.36 Å", -0.06], [-5.4, -0.9, -2.0, "11 Ag at 2.71–2.89 Å", -0.07], [0.0, -0.9, -1.4, "12 Ag at 2.74–2.95 Å", -0.07]]}, "structures_in_PBEsol": {"about": "Of the main states. Atoms are given in Å from the guest, with z along the line, and at the core y normal to {111}. The crystal's nearest neighbours are 2.87 Å apart. A Löwdin charge depends on its basis, and suits only a comparison of the two places.", "clean_core": {"atoms_unlike_the_crystal's_by_common_neighbour_analysis_in_4.96_ang_of_line": {"hcp": 12, "other": 9}}, "at_the_core": {"ang_from_the_core's_middle": 6.3, "side": "the extra half-plane's (compressed)", "clean_site's_Voronoi_volume_percent_over_the_crystal's": -1.3, "nearest_atoms": "12 Ag at 2.78–2.89 Å", "ang_off_its_site": 0.0, "host_atoms_that_moved_over_0.3_bonds": 0, "Lowdin_charge_e": 0.11, "moment_added_to_the_cell_muB": 0.0, "atoms": ["Ti 0.00 0.00 0.00", "Ag 2.78 -0.01 -0.02", "Ag -2.78 0.03 0.05", "Ag -1.39 0.01 -2.45", "Ag 1.39 0.00 2.46", "Ag -1.36 2.36 0.82", "Ag 1.39 -0.01 -2.49", "Ag -1.42 -2.34 -0.80", "Ag 1.40 2.36 0.77", "Ag -1.39 0.01 2.49", "Ag 1.38 -2.36 -0.83", "Ag -0.02 -2.35 1.65", "Ag 0.02 2.35 -1.68", "Ag -2.76 2.40 -1.62", "Ag 2.78 -2.38 1.65", "Ag -2.83 -2.33 1.70", "Ag 0.02 2.38 3.27", "Ag 2.79 2.38 -1.73", "Ag -0.02 -2.37 -3.31"]}, "in_the_perfect_crystal": {"nearest_atoms": "12 Ag at 2.85–2.86 Å", "ang_off_its_site": 0.0, "host_atoms_that_moved_over_0.3_bonds": 0, "Lowdin_charge_e": 0.12, "moment_added_to_the_cell_muB": 0.0, "atoms": ["Ti 0.00 0.00 0.00", "Ag 0.00 -2.33 1.64", "Ag 0.00 2.33 -1.64", "Ag 2.85 0.00 0.00", "Ag -2.85 0.00 0.00", "Ag -1.42 0.00 2.47", "Ag 1.42 0.00 -2.47", "Ag 1.42 -2.33 -0.83", "Ag -1.42 2.33 0.83", "Ag 1.43 0.00 2.47", "Ag -1.43 0.00 -2.47", "Ag -1.43 -2.33 -0.83", "Ag 1.43 2.33 0.83", "Ag -2.87 -2.34 1.65", "Ag 2.87 2.34 -1.65", "Ag 2.87 -2.34 1.65", "Ag -2.87 2.34 -1.65", "Ag 0.00 -2.34 -3.32", "Ag 0.00 2.34 3.32"]}}, "notes_on_the_results": {"doubts": ["The defect's moment at the core is 1.5 μB in r²SCAN, but its structure was relaxed with 0.0.", "The defect's moment in the perfect crystal is 1.6 μB in r²SCAN, but its structure was relaxed with 0.0.", "The defect is hardly bound or is repelled, so the value is only that of the best place tried, 6 Å from the core's middle, and would tend to zero farther out."]}, "run_times": ["PBEsol relaxation of the host alone in the dipole's cell, with a search for lower electronic states, in our DFT code (744 atoms): 207 s on one H200.", "a search of a defect's sites and shapes, with the learned potential PET-MAD, 2 runs (288 to 744 atoms): 104 to 111 s each on 16 vCPUs (AMD EPYC, Intel Xeon).", "PBEsol relaxation of the defect in the dipole's cell, with a search for lower electronic states, in our DFT code, 6 runs (744 atoms): 322 to 385 s each on one H100.", "PBEsol single point of the host alone in the dipole's cell, on a finer mesh, in our DFT code (744 atoms): 96 s on one H200.", "PBEsol single point of the defect in the dipole's cell, on a finer mesh, in our DFT code, 3 runs (744 atoms): 294 to 317 s each on one H100.", "r²SCAN single point of the defect in the dipole's cell, with a search for lower electronic states, in our DFT code (744 atoms): 471 s on one H100.", "r²SCAN single point of the host alone in the dipole's cell, with a search for lower electronic states, in our DFT code (744 atoms): 300 s on one H100.", "RPBE single point of the defect in the dipole's cell, with a search for lower electronic states, in our DFT code (744 atoms): 296 s on one H100.", "RPBE single point of the host alone in the dipole's cell, with a search for lower electronic states, in our DFT code (744 atoms): 197 s on one H200.", "PBEsol relaxation of the host alone in the perfect supercell, with a search for lower electronic states, in our DFT code (288 atoms): 394 s on 32 vCPUs (AMD EPYC).", "PBEsol relaxation of the defect in the perfect supercell, with a search for lower electronic states, in our DFT code (288 atoms): 49 s on one H100.", "PBEsol single point of the host alone in the perfect supercell, on a finer mesh, in our DFT code (288 atoms): 27 s on one H200.", "PBEsol single point of the defect in the perfect supercell, on a finer mesh, in our DFT code (288 atoms): 36 s on one H100.", "r²SCAN single point of the defect in the perfect supercell, with a search for lower electronic states, in our DFT code (288 atoms): 71 s on one H100.", "r²SCAN single point of the host alone in the perfect supercell, with a search for lower electronic states, in our DFT code (288 atoms): 821 s on 32 vCPUs (AMD EPYC).", "RPBE single point of the defect in the perfect supercell, with a search for lower electronic states, in our DFT code (288 atoms): 41 s on one H100.", "RPBE single point of the host alone in the perfect supercell, with a search for lower electronic states, in our DFT code (288 atoms): 510 s on 32 vCPUs (AMD EPYC)."]}